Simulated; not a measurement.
{"property": "local vibrational modes of a defect", "host": "bixbyite In₂O₃", "formula": "In2O3", "defect": "Sn on a site of In paired with an interstitial O", "symbol": "Sn_In–O_i", "charge": "+1", "space_group_of_the_host": "Ia-3", "series": ["Local modes of an interstitial O paired with another defect, in bixbyite In₂O₃", "Local modes of Sn_In–O_i in bixbyite In₂O₃, by charge", "Local modes of Sn_In–O_i(+1) across hosts"], "method": "Every value is calculated by DFT, and not measured, in the plane-wave PAW program VASP 6.6.1, and is in the meta-GGA r²SCAN unless it's under another method's name. The cell has 80 sites, on the lattice of r²SCAN in our DFT code, with one mean-value k-point, a cutoff of 500 eV and the PAW files In_d, O_GW_new and Sn_d. Its charge has a uniform background, and its forces no correction for that. Each run began with a rough one in PBEsol, from neutral atoms, whose mismatch in charge can set off a BRMIX warning there. The form and spin that it starts from were the lowest at this charge in HSE06, in a search of many sites, shapes and spins in our DFT code, on an earlier build, in which this charge is stable for some Fermi levels. That leaves out states whose carrier spreads into the host's bands. Such a search misses a lower form in about 4% of cases. r²SCAN relaxed that start, and moved the light atom (O#1) by ±0.02 Å along three axes. The other force constants began as the perfect supercell's in r²SCAN, with guessed springs for new bonds. Those that a local mode needs were then calculated, by further moves along it, until at least 95% of it lay along calculated moves. That analysis is by our own code. To compare methods, the screened hybrid HSE06 and the GGAs PBEsol and RPBE were each set to relax the defect in that cell, and to move it there along the highest of those modes, up to three (only the highest of a degenerate set), allowing for a small change in their shape. All keep that one lattice. Each method's own would change its values. There is no dispersion term, spin–orbit coupling, temperature or zero-point expansion of the lattice.", "lab_check": "For modes of heavier atoms, r²SCAN passed a check against 45 measured lines in semiconductors, with none in an oxide. It found no mode for one. Its harmonic values of the rest were 2.0% off on average and 9% at worst, and its changes between defects in one host were 8% off, with the right sign in 269 of the 270 that were over 3%. HSE06 was about 2% off, and PBEsol and RPBE 3 to 4% too low. Over both H and heavier atoms, 45 isotope shifts were 4.6% off. Most of the measured lines were read in abstracts, reviews and tables, and no mode in a gap of the host's bands was among them.", "known_error": "In 95 defects in oxides, nitrides and other crystals with wide gaps, a cell of about twice this size changed local modes by 0.5% on average and 2.6% at most, but for one that relaxed otherwise. A 2×2×2 k-mesh changed those of about 120 defects by 0.2% on average and 3% at most. Harder PAW files at 950 eV changed 115 defects' modes by 0.5% on average and 7% at most. Moving every atom changed three defects' by at most 0.2%. A mode near a band's edge can count as local in one cell and not in another, and one can be missed if it's weakly localised, above all in a gap, or if it lies mostly on a displaced neighbour. Under 1,000 cm⁻¹ HSE06's values, which come from its forces, are now and then rough. ", "definitions": "A local mode here lies outside the perfect crystal's phonon bands (over 1% above their top, or in a gap and 2.5% clear of them), and has at least 30% of its kinetic energy on the light atoms and their neighbours. The defect's other atoms may have modes of their own, which are given apart, and only where they were calculated and lie over 2% above the bands. The point group is that of the atoms within about 3 Å of the defect, to 0.05 Å. Modes that it makes degenerate are given as one, at their mean, since the cell's shape and its k-points can split them, and can lower the point group too. Wavenumbers are harmonic unless they're called anharmonic, and are for each element's commonest isotope. Whether a mode shows in infrared absorption or Raman scattering isn't calculated. A light atom's force constants and own wavenumbers are with every other atom held, along its three principal axes, and aren't lines of a spectrum. Its quartiles are those of the wavenumbers among which its kinetic energy along that axis is shared once all atoms move. Inside the host's bands these are rough, since they rest mostly on the perfect crystal's force constants, and are no sharp lines. A small v is a vacancy.", "notes": ["The perfect host's force constants were calculated with the PAW file In_d_GW in place of In_d."], "structure_in_r²SCAN": {"shape": "One O lies between the sites, with 1 O at 1.48 Å, 1 Sn at 2.02 Å and 1 In at 2.22 Å. One Sn lies on a 6-fold site of In, with 6 O at 2.02 to 2.15 Å. Those two atoms are 2.02 Å apart.", "point_group": "C1", "atoms_Å": {"O#1": "0.000 0.000 0.000", "O#2": "-0.724 1.278 -0.196", "Sn#3": "1.374 0.150 1.476", "In#4": "-1.404 -0.206 -1.703"}, "largest_force_left_eV/Å": 0.008}, "electrons_in_r²SCAN": {"net_spin_μB": 0, "least_gap_within_one_spin_at_the_k_point_eV": 2.42, "energies_of_other_net_spins_above_it_unrelaxed_eV": {"2 μB": 2.54}}, "top_of_the_host's_phonon_bands_in_r²SCAN": "628 cm⁻¹, from the force constants of a perfect cell of 160 sites. Those lack the long-range field of the longest longitudinal optical waves, which may lie higher, or in a gap. Without that field a gap among the optical bands can also close, and a mode in it then isn't listed.", "local_modes": [{"r²SCAN_wavenumber_cm⁻¹": 931, "degeneracy": 1, "lies": "48% above the host's phonon bands", "motion": "It mainly stretches O#2–O#1.", "shares_of_its_kinetic_energy": {"O#1": 0.51, "O#2": 0.48}, "moves_for_a_longest_of_1": {"O#1": "0.61 -0.71 0.35", "O#2": "-0.41 0.88 0.00"}, "changes_of_bonds_with_those_moves": {"O#1–O#2": 1.92, "O#1–Sn#3": -0.64, "O#1–In#4": 0.6}, "direction_of_O#1's_move": "15° from a ⟨111⟩ direction", "isotopes_in_r²SCAN": [{"change": "¹⁸O in place of ¹⁶O at O#1", "wavenumber_cm⁻¹": 905, "shift_cm⁻¹": -26.5}, {"change": "¹⁸O in place of ¹⁶O at O#2", "wavenumber_cm⁻¹": 906, "shift_cm⁻¹": -25.0}], "by_method_cm⁻¹": {"r²SCAN": 931, "HSE06": 1018, "PBEsol": 920, "RPBE": 895}, "methods'_range_as_%_of_their_mean": 13.1}], "modes_above_the_bands_on_the_defect's_other_atoms": [{"r²SCAN_wavenumber_cm⁻¹": 663, "atom_with_the_largest_share": "O (47%), 2.8 Å from the nearest light atom, with Sn at 2.03 Å, In at 2.17 Å, In at 2.24 Å and In at 2.31 Å"}], "light_atoms_in_r²SCAN": [{"atom": "O#1", "neighbours_Å": {"O#2": 1.482, "Sn#3": 2.022, "In#4": 2.217}, "principal_axes": [{"axis": "0.69 -0.51 0.51", "force_constant_eV/Å²": 30.3, "own_wavenumber_cm⁻¹": 718, "quartiles_cm⁻¹": [370, 640, 930]}, {"axis": "0.27 0.84 0.47", "force_constant_eV/Å²": 16.4, "own_wavenumber_cm⁻¹": 528, "quartiles_cm⁻¹": [230, 600, 620]}, {"axis": "-0.67 -0.19 0.72", "force_constant_eV/Å²": 2.54, "own_wavenumber_cm⁻¹": 208, "quartiles_cm⁻¹": [160, 160, 180]}]}], "bonds_by_method_Å": {"O#1–O#2": {"r²SCAN": 1.482, "HSE06": 1.447, "PBEsol": 1.473, "RPBE": 1.493}}, "host_crystal": {"primitive_cell_Å": ["5.0785 5.0785 5.0785", "5.0785 -5.0785 -5.0785", "-5.0785 5.0785 -5.0785"], "supercell_matrices": {"80 sites": [[1, 0, 1], [0, 1, 1], [-1, -1, 0]]}}, "run_times": ["r²SCAN relaxation, force constants and local modes, in VASP, in the small cell (81 atoms): 1,925 s on 16 vCPUs (AMD EPYC).", "HSE06 relaxation and displacements, in VASP, in the small cell (81 atoms): 2,236 s on 32 vCPUs (AMD EPYC).", "PBEsol relaxation and displacements, in VASP, in the small cell (81 atoms): 406 s on 16 vCPUs (Intel Xeon).", "RPBE relaxation and displacements, in VASP, in the small cell (81 atoms): 400 s on 16 vCPUs (AMD EPYC).", "r²SCAN single point at another spin, in VASP, in the small cell (81 atoms): 327 s on 16 vCPUs (Intel Xeon)."]}